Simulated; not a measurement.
{"capacitor": "A film of polar (Pca2₁) Hf₀.₅Zr₀.₅O₂ (111), 6 cation planes thick, at the polar bulk's lattice, between Rh(111) electrodes, polarised upwards, with one O vacancy just under cation plane 2 (by its place in the cubic fluorite), on a site that is threefold in the bulk", "model": "It's a periodic stack at 0 K, which starts as one domain with abrupt, coherent interfaces, though the search may move their outermost anions. One slab of the electrode joins the film's top to the next image's bottom, which shorts the capacitor. The cell's area is 45.3 Å², each plane has 4 of the film's cations, and the electrodes are strained onto it. The alloy is one ordered arrangement, with the same composition in every layer, so its gap can differ from a random alloy's. Unless a change is named, the film starts stoichiometric, with each face ending in a whole plane of O, one for each outermost cation. Its polar axis is at about 55° to its normal. Polarisation is counted from the cubic fluorite's, with every O kept between its two planes of cations.", "method": "Plane-wave PAW DFT in VASP 6.6.1 at 520 eV, with 4 irreducible k-points, Gaussian smearing of 0.15 eV and no spin. For each face the learned potential PET-MAD proposed structures, from a basin-hopping search of the registry and the outermost atoms' places, at one orientation of the electrode. Where it found several low ones, they were ranked by three DFT steps each, in a film of 4 cation planes whose middle was held as in the bulk. The whole stack's atoms and its third cell vector were then relaxed in r²SCAN+rVV10, with PET-MAD proposing the steps. Every other method is a single point on that structure. In that relaxed stack PET-MAD tried 2 anions to take. After three DFT steps its best starts had 0.00 eV, -0.36 eV (where the defect left its sort of site) and 0.91 eV (from the unrelaxed site) over the one that was relaxed in r²SCAN+rVV10, as a neutral cell. The defect repeats every 45 Å² (2.2×10¹⁴ cm⁻²), with its nearest image 7.1 Å away. A defect can trade electrons with the electrodes, and a charged one is then a sheet of charge, which can cost more than a dilute one would. The O goes to O₂ at 0 K, with no zero-point energy or correction of the molecule's binding. Where atoms took each other's sites, the defect is given where it ended. The emptied site is carried with the cation planes beside it. The bands' shifts are those of the electrostatic potential at the cations. A barrier is the distance from the Fermi level to the film's band edge, extrapolated to its outermost cations along the straight line of the electrostatic potential at its middle's atoms, whose slope is the field. In a polar (001) fluorite that line is fitted with a tail from each face, which falls to 31% a plane, so its field is the one that the middle would have without the faces' distortions. r²SCAN+rVV10's edges are those of a crystal that repeats the film's middle, on a Γ-centred mesh and without spin–orbit coupling. A layer's offset is null where it lacks a fifth or more of the bulk's anions.", "known_errors": "These energies have no measured values to be checked against. Faces of nearly the same energy can have very different barriers, and the search can miss a lower one. Between HfO₂, Hf₀.₅Zr₀.₅O₂ and ZrO₂ on one electrode, beyond the usual shift between those films, 30% of the barriers differed by over 0.25 eV (14% of their mean), and the worst by 2.5 eV, which can reverse the change on switching. So such a difference may come from the face that was found, and not from the film or electrode.", "numerical_checks": "The relaxation took 6 DFT points, and left a largest force of 0.013 eV/Å. A single point with spin ended with no moment over 0.05 µB.", "doubts": ["Some of these results are doubtful; see the notes after them."], "the_film's_bulk": {"lattice": "stress-free", "atoms_in_its_cell": 12, "that_cell's_r²SCAN+rVV10_edges_A": [5.245, 5.035, 5.057], "angles_deg": [90.0, 90.0, 90.0], "gaps_eV": {"r²SCAN+rVV10": 4.59, "PBEsol": 4.03, "LDA": 3.97, "RPBE": 4.14, "TASK": 5.33, "HSE06": 5.75}, "the_polar_phase's_r²SCAN+rVV10_polarisation_across_the_film_uC_per_cm2": 31.9, "its_PBEsol_optical_permittivity": 5.31}, "the_electrodes": {"crystal": "fcc Rh", "face": "Rh(111)", "r²SCAN+rVV10_bulk_a_b_c_A": [3.795, 3.795, 3.795], "principal_strains_to_fit_the_film_percent": [3.2, 0.5], "atomic_planes": 5, "atoms_in_its_first_plane": {"Rh": 7}}, "energy_to_make_it_eV": {"r²SCAN+rVV10": 4.7, "PBEsol": 4.19, "LDA": 4.62, "RPBE": 3.73, "the_methods_agree_in_sign": "yes", "PBEsol_on_a_finer_k-mesh": 4.14}, "without_the_defect": {"outcome": "It stays polar, with 105% of the bulk's polarisation across its middle.", "r²SCAN+rVV10_barriers_at_the_bottom_and_top_eV": {"for_electrons": [2.06, 2.16], "for_holes": [2.53, 2.43]}, "r²SCAN+rVV10_upward_field_MV_per_cm": 0.7}, "r²SCAN+rVV10_surroundings": {"the_emptied_site": {"height_above_the_bottom_cation_plane_A": 1.94, "its_nearest_atoms_before_A": "Hf 2.04; Hf 2.16; Zr 2.19; O 2.51; O 2.66; O 2.74; O 2.81; O 2.84", "and_after_A": "O 1.52; O 1.98; Hf 2.06; O 2.12; Hf 2.27; Zr 2.40; O 2.75; O 2.79"}, "electrons_that_the_electrode's_own_atoms_gain_at_the_bottom_and_top_by_Bader": [0.89, 0.03], "cation_planes_from_the_bottom": {"height_A": [0.0, 2.97, 5.94, 8.9, 11.84, 14.77], "cations'_offset_above_their_layer's_anions_A": [-0.21, 0.15, 0.16, 0.19, 0.18, 0.24], "that_offset_in_the_bulk_A": [0.17, 0.17, 0.17, 0.17, 0.17, 0.17], "states_at_the_Fermi_level_per_eV_and_cation": [0.082, 0.0038, 0.00015, 0.00023, 0.0045, 0.081], "cations'_mean_Bader_charge_e": [2.56, 2.67, 2.67, 2.67, 2.67, 2.54], "that_offset_without_the_defect_A": [0.14, 0.18, 0.18, 0.18, 0.17, 0.23], "the_defect's_shift_of_the_bands_against_the_Fermi_level_eV": [-0.32, -0.31, -0.28, -0.13, -0.08, -0.03]}}, "r²SCAN+rVV10_structure": {"formula": "O47Hf12Zr12Rh35", "cell_A": [[-3.486, 6.227, 0.0], [-7.27, 0.0, 0.0], [0.95, -3.121, 28.905]], "only_these_atoms_are_printed": "those within 4.5 Å of the defect", "the_emptied_site_x_y_z_A": [-4.66, 3.75, 1.94], "atoms_x_y_z_A": "O -7.29 4.42 -0.70; O -5.67 0.91 -0.68; O -3.33 4.19 -0.64; Zr -5.43 3.16 -0.25; O -1.80 1.09 -0.02; Zr -3.76 0.20 0.07; Hf -8.86 3.22 0.09; Hf -3.57 6.12 0.10; O -7.03 2.45 0.90; O -4.04 2.19 0.91; O -8.93 5.28 0.92; O -5.24 4.80 1.00; O -1.89 3.09 2.16; O -0.17 0.07 2.18; O -3.50 0.10 2.24; Zr -7.38 2.09 2.94; Zr -9.02 5.39 2.95; Hf -3.55 2.07 2.97; O -5.51 1.29 3.02; Hf -5.36 5.35 3.04; O -6.99 4.04 3.45; O -3.57 4.28 3.68; O -1.82 1.11 3.81; O -4.10 2.14 4.93; O -7.01 2.03 5.15; O -5.52 5.21 5.21; Zr -3.74 4.01 5.88"}, "notes_on_the_results": {"doubts": ["The polar offset reversed at cation plane 1, so the energy includes that change in the film itself.", "Atoms near the defect ended up to 1.4 Å from their sites, so the energy includes their moving, and it may be spread over several sites.", "At one face or both, the electrode's atoms moved by a median of up to 0.7 Å against the film, so the energy includes its sliding or rearranging."]}, "run_times": ["r²SCAN+rVV10 relaxation of the film's bulk crystal in VASP (12 atoms): 830 s on 32 vCPUs (AMD EPYC).", "r²SCAN+rVV10, PBEsol, LDA, RPBE, TASK band edges of the film's bulk crystal in VASP (12 atoms): 117 s on 32 vCPUs (AMD EPYC).", "HSE06 band edges of the film's bulk crystal in VASP (12 atoms): 3,415 s on 32 vCPUs (AMD EPYC).", "r²SCAN+rVV10 Berry phases and PBEsol optical permittivity of the film's bulk crystal in VASP (12 atoms): 938 s on 32 vCPUs (AMD EPYC).", "r²SCAN+rVV10 relaxation of an electrode's bulk crystal in VASP (4 atoms): 387 s on 16 vCPUs (AMD EPYC).", "r²SCAN+rVV10 relaxation and single points of a molecule in VASP (2 atoms): 313 s on 16 vCPUs (AMD EPYC).", "search for an interface's structure with the learned potential PET-MAD, 2 runs (71 atoms): 302 to 363 s each on 32 vCPUs (AMD EPYC).", "first relaxation of a capacitor with the learned potential PET-MAD, 7 runs (83 to 107 atoms): 12 to 28 s each on 8 vCPUs (AMD EPYC, Intel Xeon).", "r²SCAN+rVV10 relaxation of a capacitor in VASP, with steps from PET-MAD, 11 runs (83 to 107 atoms): 942 to 2,614 s each on 32 vCPUs (AMD EPYC, Intel Xeon).", "search for a defect's site with the learned potential PET-MAD (107 atoms): 204 s on 32 vCPUs (AMD EPYC).", "r²SCAN+rVV10 single point of a capacitor in VASP, with Bader charges by critic2, 2 runs (106 to 107 atoms): 720 to 771 s each on 32 vCPUs (AMD EPYC, Intel Xeon).", "PBEsol, LDA, RPBE single points of a capacitor in VASP, 2 runs (106 to 107 atoms): 623 to 1,217 s each on 32 vCPUs (AMD EPYC).", "PBEsol single point of a capacitor in VASP, 2 runs (106 to 107 atoms): 571 to 1,023 s each on 32 vCPUs (AMD EPYC, Intel Xeon).", "r²SCAN+rVV10 single point of a capacitor with spin in VASP, 2 runs (106 to 107 atoms): 1,771 to 2,887 s each on 32 vCPUs (AMD EPYC, Intel Xeon).", "TASK single point of a capacitor in VASP (107 atoms): 729 s on 32 vCPUs (Intel Xeon).", "r²SCAN+rVV10 band edges and Berry phase of a crystal that repeats the film's middle in VASP (12 atoms): 97 s on 32 vCPUs (AMD EPYC)."]}